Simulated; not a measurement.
{"title": "Diffusion of Ni through ordered TiTaN₂, as an interstitial", "series": ["Guests in ordered TiTaN₂, between the sites", "Ni in conducting nitrides, between the sites"], "method": "Plane-wave PAW DFT in our DFT code, in a neutral periodic cell of the ideal crystal, of fixed size, at 0 K, with no zero-point energy or spin–orbit coupling. The learned potential PET-OMat-S 1.0 proposed starting structures, and gives none of the values. r²SCAN relaxed them with quicker settings: a 2×2×2 k-mesh, a smearing of 0.2 eV, coarser grids, larger cores for a host's late metals, and plane waves that fade out around 390 eV. r²SCAN's energies are single points at those structures, on a 6×6×6 mesh (interpolated from a coarser one) with that cutoff at 510 eV and a search for lower electronic and magnetic states, and are extrapolated from a smearing of 0.1 eV to none. PBEsol, RPBE and optB86b-vdW gave single points on the coarse mesh, with spin only where r²SCAN has moments and with those structures stretched to each one's own lattice, and take r²SCAN's correction for the mesh. HSE06 did likewise at r²SCAN's lattice, for r²SCAN's lowest form and highest saddle alone, though a hybrid on so coarse a mesh is unreliable in a conductor. Tantalum has 13 valence electrons.", "search": "The potential found 7 forms and tried 14 paths between them. r²SCAN then made 17 relaxations, screened the saddles that could matter by single points, and made 7 climbing-image elastic bands, from bent starts. No saddle's vibrations were calculated. The search lets the guest push out a host atom that stays near, but adds no other defect to the ideal crystal. This is diffusion through the perfect lattice, while in a real film grain boundaries are often much faster.", "definitions": "The migration barrier is the highest saddle of the lowest path found on which the guest can travel without end, over the defect's lowest form. The highest saddle over the guest's own element is the solution energy plus the barrier. The guest comes from face-centred cubic Ni, whose atoms' moments, in μB, are 0.7 in r²SCAN, 0.6 in PBEsol, 0.7 in RPBE and 0.6 in optB86b-vdW. A relaxation volume is by how much the defect would swell the crystal at a fixed shape (which the bulk modulus also assumes), and directions are on the conventional cell's three axes.", "known_errors": "Interstitials' barriers in compounds haven't been checked against measurements. In tests, a final mesh 1.6 times as dense moved 9 barriers by 0.01 eV on average (0.4% of their size, and 0.03 eV at most), and 21 vacancies' formation energies by 0.03 eV on average (1.4% of their size, and 0.13 eV at most). Cells of twice the size moved 14 barriers by 0.09 eV on average (3.0% of their size, and 0.39 eV at most), and 12 vacancies' formation energies by 0.07 eV on average (2.3% of their size, and 0.29 eV at most). VASP in our DFT code's place moved 7 barriers by 0.01 eV on average (0.3% of their size, and 0.02 eV at most), and 4 vacancies' formation energies by 0.01 eV on average (0.3% of their size, and 0.02 eV at most). The search can miss a lower path or form. Of 53 routes that a test searched again, twice as hard and with other potentials, 4 ended with a saddle or a resting form over 0.1 eV lower, and 2 with one that much higher, by up to 23% of the barrier. ", "host": {"name": "ordered TiTaN₂", "structure": "rock salt with its two metals in the γ-LiFeO₂ order, as a model of the random alloy", "space_group": "I4_1/amd (141)", "r²SCAN lattice constants, Å": [4.319, 4.319, 8.647], "r²SCAN bulk modulus, GPa": 322, "supercell": "128 sites, at least 12.22 Å from their images", "formation energy, eV per atom": {"r²SCAN": -1.5, "PBEsol": -1.53, "RPBE": -1.12, "optB86b-vdW": -1.53}, "r²SCAN mean Bader charges, e": {"Ti": 1.74, "Ta": 2.06, "N": -1.9}}, "values": {"migration barrier, eV": {"r²SCAN": 0.9, "PBEsol": 0.83, "RPBE": 0.7, "optB86b-vdW": 0.78, "HSE06": 0.95}, "solution energy, eV": {"r²SCAN": 5.54, "PBEsol": 5.93, "RPBE": 5.62, "optB86b-vdW": 5.79}, "highest saddle over the guest's own element, eV": {"r²SCAN": 6.44, "PBEsol": 6.76, "RPBE": 6.32, "optB86b-vdW": 6.57}, "directions": "That barrier is for travel along [1 0 0] or any equivalent.", "migration barrier in all three dimensions, eV": {"r²SCAN": 0.96, "PBEsol": 0.9, "RPBE": 0.81, "optB86b-vdW": 0.86}, "agreement": "r²SCAN, PBEsol, RPBE and optB86b-vdW put the migration barrier from 0.70 to 0.90 eV, a spread of 22% of r²SCAN's value."}, "rates": {"about": "Each is log₁₀ of a rate in s⁻¹, as ν exp(−E/kT) with that functional's energy. ν is 4 THz, the frequency in a sine-shaped well of the limiting hop's r²SCAN height, length and mass. That leaves out the entropy and the number of equivalent hops, which can add two or more decades, and an error of 0.1 eV is 0.75 decades at 400 °C.", "one interstitial's passages over the highest saddle": {"100 °C": {"r²SCAN": 0.5, "PBEsol": 1.3, "RPBE": 3.1, "optB86b-vdW": 2.0}, "400 °C": {"r²SCAN": 5.9, "PBEsol": 6.4, "RPBE": 7.3, "optB86b-vdW": 6.7}, "800 °C": {"r²SCAN": 8.4, "PBEsol": 8.7, "RPBE": 9.3, "optB86b-vdW": 8.9}}}, "the lowest form, in r²SCAN": {"form": "The guest lies off the sites, 1.71 Å from the nearest.", "guest's nearest atoms' distances, Å": {"N": [1.88, 1.88, 2.04, 2.04], "Ti": [2.16, 2.16], "Ta": [2.35, 2.35]}, "guest's Bader charge, e": 0.27, "guest's Bader volume, Å³": 8.2, "guest's moment, μB": 0.0, "relaxation volume, Å³": 16.5, "atoms around the guest (x y z from it, Å)": "N -1.21 -0.82 1.19; N 1.21 -0.82 -1.19; N 1.07 1.35 1.09; N -1.07 1.35 -1.09; Ti 1.35 -1.00 1.35; Ti -1.35 -1.00 -1.35; Ta -1.24 1.55 1.25; Ta 1.24 1.55 -1.26; N 1.06 -2.98 1.07; N -1.06 -2.98 -1.07; Ta -1.12 -3.01 1.16; Ta 1.12 -3.01 -1.16"}, "the highest saddle, in r²SCAN": {"on a hop in which": "the guest moves 2.15 Å", "guest's nearest atoms' distances, Å": {"N": [1.81, 1.81], "Ti": [2.04], "Ta": [2.23]}, "guest's Bader charge, e": 0.09, "guest's Bader volume, Å³": 9.2, "guest's moment, μB": 0.0, "relaxation volume, Å³": 17.8, "atoms around the guest (x y z from it, Å)": "N -1.41 0.00 1.13; N 1.10 0.00 -1.43; Ti 1.47 0.00 1.41; Ta -1.54 0.00 -1.62; N 1.05 2.08 1.00; N 1.05 -2.08 1.00; Ta -1.16 2.20 0.88; Ta -1.16 -2.20 0.88; Ti 0.91 2.20 -1.19; Ti 0.91 -2.20 -1.19; N -1.25 -2.09 -1.33; N -1.25 2.09 -1.33; N 0.97 0.00 3.27; Ti -1.25 0.00 3.17; N 3.33 0.00 0.91; Ta 3.23 0.00 -1.34"}, "path": {"about": "Energies here are r²SCAN's with the quicker settings, over form A, which is the lowest with the final ones. These hops can be repeated without end, and each round advances the guest by 2.16 Å along [1 0 0] on average.", "forms": {"A": {"energy, eV": 0.0, "form": "The guest lies off the sites, 1.71 Å from the nearest."}}, "hops": [{"from": "A", "to": "A", "in which": "the guest moves 2.15 Å", "top, eV": 0.85}]}, "run_times": ["r²SCAN relaxation of the perfect supercell, in our DFT code (128 atoms): 82 s on 16 vCPUs (AMD EPYC).", "r²SCAN single points at the full cutoff, on the fine mesh with a search for lower electronic states, and on the coarse mesh, in our DFT code, 4 runs (128 to 129 atoms): 638 to 786 s each on 32 vCPUs (AMD EPYC).", "single points in PBEsol, RPBE, optB86b-vdW, in our DFT code, 2 runs (128 to 129 atoms): 118 to 673 s each on 8 vCPUs (AMD EPYC).", "relaxations of a reference crystal or molecule in each functional, in our DFT code, 10 runs (1 to 8 atoms): 5 to 110 s each on 8 vCPUs (AMD EPYC).", "a search for forms and paths with the learned potential PET-OMat-S 1.0, which only proposes structures (129 atoms): 576 s on 8 vCPUs (AMD EPYC).", "a stretch of the search for the lowest path, which is many r²SCAN relaxations and elastic bands, in our DFT code, 3 runs (129 atoms): 1,180 to 3,050 s each on 16 vCPUs (AMD EPYC).", "single points in HSE06, in our DFT code (129 atoms): 51 s on one H200."]}